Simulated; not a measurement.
{"property": "nucleation of a metal on a surface: a small cluster", "metal": "Ni", "atoms": 2, "substrate": "Si(111), with one H on each top Si atom", "series": ["Ni clusters on Si(111), with one H on each top Si atom, by the number of atoms", "Clusters of 2 atoms on Si(111), with one H on each top Si atom, by the metal", "Clusters of 2 Ni atoms, by the substrate"], "slab": "The slab was cut from the bulk crystal, with 3 bilayers and an H-capped back. The lowest bilayer and its H are held. Its cell has 72 atoms.", "method": "Plane-wave PAW DFT, with a dipole correction, a 2×2 k-mesh and 0.03 eV of Gaussian smearing, from which the energies are extrapolated to none. r²SCAN+rVV10 (cutoff 510 eV) chose the structures. PBEsol (510 eV) and rev-vdW-DF2 (510 eV) relaxed those again wherever they give a value, with no wider search. All are on r²SCAN+rVV10's lattice. HSE06+D3(BJ) (510 eV) gives single points on r²SCAN+rVV10's structures. In the DFT code each final energy had a search for lower electronic states with collinear spins, which doesn't try every magnetic order. There is no spin–orbit, zero-point or thermal term, and no vibrations were calculated. The free atom is in each method's lowest state, which needn't be the real atom's.", "search": "The learned potentials PET-MAD-S v1.6.0 and PET-OMat-S v1.0.0 (with D3) and a third one relaxed 486 random, grown and altered starts, some of them as deep as the lone adatom, and any that split or came within 4.3 Å of its periodic image was dropped. r²SCAN+rVV10 at 450 eV on a 1×1 k-mesh shifted off Γ began to relax 17 of their low structures, and went on with 3, of which 2 had the full settings. A potential also chose some of the relaxations' steps, but every structure here ends on DFT's own forces (at most 0.06 eV/Å, or 0.08 in the other relaxed methods). The lone adatom was relaxed from a structure that another search had found.", "definitions": "On the learned potentials most of this metal's clusters break bonds of this surface, so flat and heaped ones aren't compared. The energies are of the lowest structure that was met by relaxing clusters onto the surface, and include any reaction, so the binding against free atoms is only a lower bound. A positive binding is a gain.", "known_errors": "This method missed our own marks against measurements. In r²SCAN+rVV10, dimers' binding on metals had a median error of 47% (0.09 eV; always guessing the measured median gives 34%), too strong in 6 of 14, with the right sign in 10 of 11 changes over 0.1 eV. Lone atoms' binding, nearly all on metals, had a median error of 26% (0.53 eV; always guessing the measured median gives 15%), too strong in 21 of 26, with the right sign in 48 of 62 changes over 0.1 eV. Whether the flat cluster of six is the lower gave the observed wetting in 50 of 59 pairs, and wrongly said 'wets' in 9 and 'does not wet' in 0, while guessing that metals alone are wetted gets 50. No nitride, silica or passivated face was among these. A search of twice the effort from another seed, on 5 random pairs of this sort, ended over 0.1 eV lower for 3 of 10 structures and as much higher for 1 (by at most 0.6 eV, or 4% of that one's binding against free atoms).", "doubts": ["Some of these results are doubtful; see the notes after them."], "energies_eV": {"binding per atom, against lone adatoms": {"r²SCAN+rVV10": 0.02, "PBEsol": 0.07, "rev-vdW-DF2": 0.02, "HSE06+D3(BJ)": -0.02}, "energy per atom over the bulk metal": {"r²SCAN+rVV10": 0.82, "PBEsol": 0.47, "rev-vdW-DF2": 0.8}, "binding per atom, against free atoms": {"r²SCAN+rVV10": 4.03, "PBEsol": 4.99, "rev-vdW-DF2": 4.08, "HSE06+D3(BJ)": 3.19}}, "agreement_on_the_sign": {"binding per atom, against lone adatoms": "too close to tell, as a value is within 0.04 eV of zero"}, "structures_in_r²SCAN+rVV10": {"surface_cell_ang": [[11.53, 0.0], [-5.77, 9.99]], "lowest": {"shape": "a line", "raised_atoms": 0, "distances_between_neighbours_ang": [2.49], "each_atom's_nearest_in_the_slab_ang": ["Si 2.31, Si 2.32, Si 2.40, Si 2.47, Si 2.60, Si 2.63", "Si 2.28, Si 2.29, Si 2.29, Si 2.37, Si 2.37, Si 2.39"], "heights_over_the_clean_slab's_highest_atom_but_H_ang": [-1.46, -3.1], "largest_move_of_a_slab_atom_but_H_ang": 0.14, "atoms'_Hirshfeld_moments_muB": [0.0, 0.0], "moment_of_the_cell_muB": 0.0, "highest_filled_and_lowest_empty_level_on_the_mesh_from_the_vacuum_eV": [-4.51, -3.77], "binding_within_the_cluster_lifted_off_and_frozen_eV": 1.74, "binding_of_that_frozen_cluster_to_the_slab_eV": 6.31, "distance_to_its_periodic_image_ang": 10.1, "atoms_from_its_middle_ang": ["Ni 0.81 -0.46 0.82", "Ni -0.81 0.46 -0.82"], "nearest_slab_atoms_ang": ["Si 1.16 1.61 -0.75", "Si -0.82 -1.82 -0.76", "Si -2.79 1.61 -0.78", "Si 1.12 1.68 1.61", "Si -0.89 -1.82 1.61", "Si -2.74 -0.65 -1.62", "Si -0.82 2.69 -1.62", "Si 1.13 -0.66 -1.62", "Si -0.82 0.47 2.31", "Si 2.98 -1.73 1.49", "Si 3.01 0.48 2.30", "Si 1.08 -2.86 2.31", "Si 3.04 -1.76 -0.85", "Si -2.76 1.58 1.58"]}}, "states_in_HSE06+D3(BJ)": {"lowest": {"moment_of_the_cell_muB": 0.0, "highest_filled_and_lowest_empty_level_on_the_mesh_from_the_vacuum_eV": [-4.72, -3.51]}, "clean slab": {"band_edges_from_the_vacuum_on_a_3x3_mesh_through_Gamma_eV": [-5.15, -3.44]}}, "lone_adatom": {"binding_against_the_free_atom_eV": {"r²SCAN+rVV10": 4.01, "PBEsol": 4.93, "rev-vdW-DF2": 4.06, "HSE06+D3(BJ)": 3.21}, "in_r²SCAN+rVV10": {"each_atom's_nearest_in_the_slab_ang": ["Si 2.29, Si 2.29, Si 2.29, Si 2.33, Si 2.34, Si 2.34"], "heights_over_the_clean_slab's_highest_atom_but_H_ang": [-3.26], "largest_move_of_a_slab_atom_but_H_ang": 0.08, "bader_charge_e": -0.28, "atoms'_Hirshfeld_moments_muB": [0.0], "moment_of_the_cell_muB": 0.0, "highest_filled_and_lowest_empty_level_on_the_mesh_from_the_vacuum_eV": [-4.62, -3.76]}}, "free_atom's_unpaired_electrons": {"r²SCAN+rVV10": 2.0, "PBEsol": 2.0, "rev-vdW-DF2": 2.0, "HSE06+D3(BJ)": 2.0}, "bulk_metal_cohesive_energy_eV": {"r²SCAN+rVV10": 4.85, "PBEsol": 5.46, "rev-vdW-DF2": 4.88}, "clean_slab_in_r²SCAN+rVV10": {"band_edges_from_the_vacuum_on_a_3x3_mesh_through_Gamma_eV": [-4.92, -3.63]}, "notes_on_the_results": {"doubts": ["The lone adatom lies 3.3 Å below the slab's highest atom but H, and so in the surface or a hollow of it.", "An atom of the lowest cluster lies 3.1 Å below the slab's highest atom but H, and so in the surface or a hollow of it.", "The cluster that the energies use lies wholly beneath the slab's top layer, so they say nothing of how the metal binds to this surface or wets it.", "In r²SCAN+rVV10 the lone adatom has sunk into the surface, while 1 of the 2 atoms of the cluster that the energies use lies over 1.5 Å higher. So its bindings against lone adatoms include the cost of bringing those up, and don't say how atoms bind when they meet on top of the surface.", "On the learned potentials, bonds of the slab parted under 100% of the clusters of four that were let down on it. Such structures are many, so a lower one may well have been missed, for the lone adatom too.", "The program questioned the state or energy of the free atom in rev-vdW-DF2 (unconfirmed_state)."]}, "run_times": ["relaxations with a learned potential, and not DFT, 3 runs (73 to 74 atoms): 6 to 16 s each on one shared H100.", "search for a cluster's structures on the learned potential PET-MAD-S v1.6.0, 2 runs (73 to 74 atoms): 164 to 472 s each on 8 vCPUs (Intel Xeon).", "search for a cluster's structures on the learned potential PET-OMat-S v1.0.0, 2 runs (73 to 74 atoms): 127 to 317 s each on 8 vCPUs (Intel Xeon).", "r²SCAN+rVV10 points of a first look at a cluster, in the DFT code, 8 runs (73 to 74 atoms): 50 to 133 s each on 8 vCPUs (AMD EPYC, Intel Xeon).", "r²SCAN+rVV10 points of a first look at a cluster (first steps chosen on PET-MAD-S v1.6.0, corrected to them), in the DFT code, 6 runs (73 to 74 atoms): 62 to 194 s each on 8 vCPUs (AMD EPYC, Intel Xeon).", "r²SCAN+rVV10 points of a first look at a cluster (first steps chosen on PET-OMat-S v1.0.0, corrected to them), in the DFT code, 5 runs (73 to 74 atoms): 58 to 233 s each on 8 vCPUs (AMD EPYC, Intel Xeon).", "r²SCAN+rVV10 points that relax a cluster (first steps chosen on PET-MAD-S v1.6.0, corrected to them), in the DFT code, 4 runs (73 to 74 atoms): 42 to 143 s each on 8 vCPUs (AMD EPYC, Intel Xeon).", "r²SCAN+rVV10 points that relax a cluster, with the search for lower states (first steps chosen on PET-MAD-S v1.6.0, corrected to them), in the DFT code, 3 runs (73 to 74 atoms): 170 to 306 s each on 16 vCPUs (AMD EPYC, Intel Xeon).", "search for a cluster's structures at the lone adatom's depth, on the learned potential PET-MAD-S v1.6.0, 3 runs (74 atoms): 68 to 97 s each on 16 vCPUs (AMD EPYC, Intel Xeon).", "search for a cluster's structures at the lone adatom's depth, on the learned potential PET-OMat-S v1.0.0, 3 runs (74 atoms): 50 to 65 s each on 16 vCPUs (AMD EPYC, Intel Xeon).", "r²SCAN+rVV10 points of a first look at a cluster (first steps chosen on PET-OMat-S v1.0.0, corrected to them), in the DFT code, 3 runs (74 atoms): 18 to 25 s each on one H100.", "r²SCAN+rVV10 points of a first look at a cluster (first steps chosen on PET-MAD-S v1.6.0, corrected to them), in the DFT code, 2 runs (74 atoms): 18 to 40 s each on one H100.", "PBEsol points that relax a cluster, with the search for lower states (first steps chosen on PET-MAD-S v1.6.0, corrected to them), in the DFT code, 2 runs (73 to 74 atoms): 82 to 96 s each on 16 vCPUs (AMD EPYC).", "rev-vdW-DF2 points that relax a cluster, with the search for lower states (first steps chosen on PET-MAD-S v1.6.0, corrected to them), in the DFT code, 2 runs (73 to 74 atoms): 118 to 119 s each on 16 vCPUs (AMD EPYC, Intel Xeon 6975P-C).", "HSE06+D3(BJ) single point of a cluster on its slab, with the search for lower states, in the DFT code, 2 runs (73 to 74 atoms): 524 to 534 s each on 32 vCPUs (AMD EPYC, Intel Xeon).", "r²SCAN+rVV10 single points of a cluster lifted off its slab, with the search for lower states, in the DFT code (2 atoms): 596 s on 8 vCPUs (Intel Xeon).", "r²SCAN+rVV10 points that relax a cluster, with the search for lower states, in the DFT code, 2 runs (73 to 74 atoms): 22 to 43 s each on one H100.", "r²SCAN+rVV10 relaxation of a clean slab (72 atoms): 62 s on 16 vCPUs (AMD EPYC).", "test of whether clusters break a slab's bonds, on the learned potential PET-MAD-S v1.6.0 (76 atoms): 216 s on 4 vCPUs (AMD EPYC).", "test of whether clusters break a slab's bonds, on the learned potential PET-OMat-S v1.0.0 (76 atoms): 224 s on 4 vCPUs (AMD EPYC).", "drawing of a cluster's random starts, 5 runs (73 to 75 atoms): 1 to 2 s each on 4 vCPUs (AMD EPYC, Intel Xeon).", "r²SCAN+rVV10 points that relax a cluster, with the search for lower states, in the DFT code (73 atoms): 188 s on 16 vCPUs (Intel Xeon).", "PBEsol relaxation of a clean slab, 2 runs (72 atoms): 11 to 63 s each on 16 vCPUs (AMD EPYC).", "rev-vdW-DF2 relaxation of a clean slab, 2 runs (72 atoms): 18 to 55 s each on 16 vCPUs (AMD EPYC).", "PBEsol points that relax a cluster, with the search for lower states, in the DFT code (73 atoms): 21 s on one H100.", "rev-vdW-DF2 points that relax a cluster, with the search for lower states, in the DFT code (73 atoms): 16 s on one H100.", "HSE06+D3(BJ) single point of a cluster on its slab, with the search for lower states, in the DFT code (73 atoms): 34 s on one H100.", "r²SCAN+rVV10 single point of a clean slab, with the search for lower states, in the DFT code (72 atoms): 60 s on 16 vCPUs (AMD EPYC).", "r²SCAN+rVV10 states of a free atom in the DFT code (1 atoms): 150 s on 8 vCPUs (AMD EPYC).", "r²SCAN+rVV10 relaxation of a bulk metal in the DFT code (1 atoms): 9 s on 8 vCPUs (AMD EPYC).", "r²SCAN+rVV10 single point of a clean slab, for its band edges, in the DFT code (72 atoms): 10 s on one H200.", "PBEsol single point of a clean slab, with the search for lower states, in the DFT code (72 atoms): 51 s on 16 vCPUs (AMD EPYC).", "PBEsol states of a free atom in the DFT code (1 atoms): 27 s on 8 vCPUs (AMD EPYC).", "PBEsol relaxation of a bulk metal in the DFT code (1 atoms): 9 s on 8 vCPUs (AMD EPYC).", "rev-vdW-DF2 single point of a clean slab, with the search for lower states, in the DFT code (72 atoms): 53 s on 16 vCPUs (AMD EPYC).", "rev-vdW-DF2 states of a free atom in the DFT code (1 atoms): 324 s on 8 vCPUs (AMD EPYC).", "rev-vdW-DF2 relaxation of a bulk metal in the DFT code (1 atoms): 10 s on 8 vCPUs (AMD EPYC).", "HSE06+D3(BJ) single point of a clean slab, with the search for lower states, in the DFT code (72 atoms): 27 s on one H200.", "HSE06+D3(BJ) states of a free atom in the DFT code (1 atoms): 253 s on 8 vCPUs (AMD EPYC).", "HSE06+D3(BJ) single point of a clean slab, for its band edges, in the DFT code (72 atoms): 11 s on one H100."]}